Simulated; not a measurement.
{"property": "segregation of a dopant, solute or vacancy to a planar fault", "host": "InP", "host_structure": "zinc-blende", "fault": "antiphase boundary on (1 1 0)", "guest": "C on a site of P, at a charge of −1", "series": ["Guests on sites of P at the antiphase boundary on (1 1 0) in zinc-blende InP"], "definition": "A segregation energy is that of the cell with the guest at a site, less that with it at the reference, 7.3 Å from the fault's middle. A negative one means that the fault binds the guest. The two elements change places across the boundary, so that as built like atoms bond, as many of each. As the clean fault relaxed, its two sides moved 0.7 Å sideways from the ideal structure's. The cell has a uniform background of opposite charge, and no free carriers. The record is for this charge alone, which needn't be the stable one.", "method": "r²SCAN, with plane waves and PAW, in a fixed periodic cell of 192 sites, in which the faults lie 17 Å apart and the guest 11.8 Å from its images. The learned potential PET-MAD, which knows no charge, relaxed 16 starts, with the guest or its neighbours pushed off each site. r²SCAN relaxed every atom, from each ideal site, shaken and without symmetry. The plane waves faded out smoothly about a cutoff of 390 eV, with Gaussian smearing of 0.01 eV, and energies are taken to zero width. The k-mesh was 2×2×1, shifted off Γ. The DFT code's search for lower electronic states ran on each final structure, and included magnetic ones. HSE06 and PBEsol repeated the main sites as single points on r²SCAN's structures, at 390 and 390 eV. The structures were scaled by 0.995 for PBEsol, which brings the pure host to that functional's own volume. There is no spin–orbit coupling, and no vibration or temperature. Neighbours are listed out to 3.12 Å, or to 1.22 times the nearest one's distance if that is more.", "known_errors": "No segregation energy has been checked against a measurement. Wider or longer cells moved ten guests' energies by 0.003 eV (3%) on average, and at most by 0.019. A search with about three times the starts, and harder shakes, changed one of 32 cases drawn at random by over 0.01 eV: an interstitial H, by 0.08. None of those guests had a lone pair.", "doubts": ["Some of these results are doubtful; see the notes after them."], "segregation_energy_on_the_site_nearest_the_fault's_middle_eV": {"r2SCAN": -0.183, "HSE06": -0.199, "PBEsol": -0.232}, "agreement": "The methods agree on the sign. They span 0.049, or 24% of their mean size.", "sites": [{"height_ang": -1.0, "segregation_energy_eV": {"r2SCAN": -0.183, "HSE06": -0.199, "PBEsol": -0.232}, "r2SCAN": {"without_the_guest": {"neighbours_ang": "1 P at 2.219, 2 In at 2.594, 1 In at 2.616", "bader_charge_e": -0.66}, "neighbours_ang": "1 P at 1.857, 3 In at 2.265", "move_off_the_site_ang": 0.05, "bader_charge_e": -1.44, "gap_on_a_mesh_that_misses_the_band_edges_eV": 1.31}}, {"height_ang": -3.2, "segregation_energy_eV": {"r2SCAN": -0.051, "HSE06": -0.056, "PBEsol": -0.047}, "r2SCAN": {"without_the_guest": {"neighbours_ang": "1 In at 2.545, 3 In at 2.553", "bader_charge_e": -0.98}, "neighbours_ang": "1 In at 2.207, 3 In at 2.222", "move_off_the_site_ang": 0.01, "bader_charge_e": -1.38, "gap_on_a_mesh_that_misses_the_band_edges_eV": 1.38}}, {"height_ang": -5.18, "segregation_energy_eV": {"r2SCAN": 0.034}, "r2SCAN": {"without_the_guest": {"neighbours_ang": "2 In at 2.558, 1 In at 2.564, 1 In at 2.573", "bader_charge_e": -0.97}, "neighbours_ang": "4 In at 2.228", "move_off_the_site_ang": 0.02, "bader_charge_e": -1.37, "gap_on_a_mesh_that_misses_the_band_edges_eV": 1.43}}, {"height_ang": -7.35, "role": "the reference", "stands_at_eV": 0.0, "r2SCAN": {"without_the_guest": {"neighbours_ang": "1 In at 2.551, 3 In at 2.559", "bader_charge_e": -0.97}, "neighbours_ang": "2 In at 2.220, 2 In at 2.226", "move_off_the_site_ang": 0.02, "bader_charge_e": -1.38, "gap_on_a_mesh_that_misses_the_band_edges_eV": 1.49}}], "clean_fault_r2SCAN": {"energy_mJ_per_m2": 469, "expansion_along_the_normal_ang": 0.007, "volume_for_each_site_ang3": 25.77}, "perfect_crystal_r2SCAN": {"space_group": "F-43m (216)", "unstrained_cell_to_which_the_indices_refer": {"a_ang": 5.907, "b_ang": 5.907, "c_ang": 5.907, "alpha": 90.0, "beta": 90.0, "gamma": 90.0}, "bulk_modulus_at_fixed_shape_and_sites_GPa": 68, "unstrained_gap_eV": 1.03}, "structures_r2SCAN": {"about": "The atoms are those nearest the guest, in Å from it, with z along the fault's normal.", "cell_ang": [[0.0, 11.814, 0.0], [-12.53, 0.0, 0.0], [0.0, 0.0, 33.429]], "at_a_height_of_-1.0_ang": ["C 0.000 0.000 0.000", "P 0.000 0.848 1.653", "In 0.000 1.337 -1.827", "In -1.806 -1.367 -0.057", "In 1.806 -1.367 -0.057", "In 2.035 2.444 1.922", "In -2.036 2.444 1.923", "In 0.000 -0.580 3.873", "P 4.118 -0.053 -0.036", "P -4.118 -0.052 -0.036", "P -2.065 -2.836 -2.184", "P 2.064 -2.836 -2.184", "P 0.000 0.068 -4.134", "P -2.030 2.943 -2.198", "P 2.030 2.943 -2.198", "In -2.057 -3.342 1.890", "In 2.056 -3.342 1.890", "P 4.172 0.968 1.934", "P -4.173 0.968 1.934"], "at_the_reference": ["C 0.000 0.000 0.000", "In 0.000 1.297 1.800", "In 0.000 1.283 -1.813", "In 1.823 -1.276 0.051", "In -1.823 -1.276 0.051", "P 0.000 0.026 4.060", "P 2.041 2.896 -1.992", "P -2.041 2.896 -1.992", "P 2.062 -2.904 -1.974", "P -2.062 -2.905 -1.974", "P 0.000 0.016 -4.108", "P 4.123 -0.027 -0.013", "P -4.123 -0.027 -0.013", "P 2.061 -2.893 2.098", "P -2.062 -2.893 2.098", "P 2.038 2.897 2.125", "P -2.038 2.897 2.125"]}, "notes_on_the_results": {"doubts": ["The two farthest sites differ by 0.034 eV, or 19% of the largest energy near the fault, so the reference is that uncertain."]}, "run_times": ["r²SCAN relaxation of the perfect crystal, in the DFT code (2 atoms): 7 s on 8 vCPUs (AMD EPYC).", "a search of a boundary's structures on the learned potential PET-MAD (32 atoms): 33 s on 16 vCPUs (Intel Xeon).", "r²SCAN relaxation of a fault, with single points of it and of the perfect crystal, in the DFT code (32 atoms): 157 s on 16 vCPUs (AMD EPYC).", "a search of a guest's sites and forms on the learned potential PET-MAD (192 atoms): 75 s on 16 vCPUs (Intel Xeon).", "r²SCAN runs of the wide cell without a guest, in the DFT code, 2 runs (192 atoms): 29 to 101 s each on 16 vCPUs (AMD EPYC, AMD EPYC 9755).", "r²SCAN relaxation and single point of a guest at one site, in the DFT code, 4 runs (192 atoms): 373 to 1,121 s each on 16 vCPUs (AMD EPYC, Intel Xeon).", "HSE06 single points on r²SCAN's structures, in the DFT code (192 atoms): 2,137 s on 32 vCPUs (Intel Xeon).", "PBEsol search for the perfect crystal's volume, in the DFT code (2 atoms): 4 s on 8 vCPUs (AMD EPYC).", "PBEsol single points on r²SCAN's structures, in the DFT code, 3 runs (192 atoms): 231 to 349 s each on 16 vCPUs (AMD EPYC 9755, Intel Xeon, Intel Xeon 6975P-C)."]}